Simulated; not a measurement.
{"property": "local vibrational modes of a defect", "host": "wurtzite AlN", "formula": "AlN", "defect": "Si on a site of Al", "symbol": "Si_Al", "charge": "+1", "space_group_of_the_host": "P6_3mc", "series": ["Local modes of an atom on a site of Al in wurtzite AlN", "Local modes of Si_Al in wurtzite AlN, by charge", "Local modes of Si_Al(+1) across hosts"], "method": "Every value is calculated by DFT, and not measured, in the plane-wave PAW program VASP 6.6.1, and is in the meta-GGA r²SCAN unless it's under another method's name. The cell has 72 sites, on the lattice of r²SCAN in our DFT code, with one mean-value k-point, a cutoff of 500 eV and the PAW files Al, N_GW_new and Si. Its charge has a uniform background, and its forces no correction for that. Each run began with a rough one in PBEsol, from neutral atoms, whose mismatch in charge can set off a BRMIX warning there. The form and spin that it starts from were the lowest at this charge in HSE06, in a search of many sites, shapes and spins in our DFT code, on an earlier build, in which this charge is stable for some Fermi levels. That leaves out states whose carrier spreads into the host's bands. Such a search misses a lower form in about 4% of cases. r²SCAN relaxed that start, and moved the light atom (Si#1) by ±0.02 Å along three axes. The other force constants began as the perfect supercell's in r²SCAN, with guessed springs for new bonds. Those that a local mode needs were then calculated, by further moves along it, until at least 95% of it lay along calculated moves. That analysis is by our own code. To compare methods, the screened hybrid HSE06 and the GGAs PBEsol and RPBE were each set to relax the defect in that cell, and to move one light atom there along its stiffest axis. As a check, r²SCAN did the same in a larger cell, of 160 sites. All keep that one lattice. Each method's own would change its values. There is no dispersion term, spin–orbit coupling, temperature or zero-point expansion of the lattice.", "lab_check": "For modes of heavier atoms, r²SCAN passed a check against 45 measured lines in semiconductors, with none in an oxide. It found no mode for one. Its harmonic values of the rest were 2.0% off on average and 9% at worst, and its changes between defects in one host were 8% off, with the right sign in 269 of the 270 that were over 3%. HSE06 was about 2% off, and PBEsol and RPBE 3 to 4% too low. Over both H and heavier atoms, 45 isotope shifts were 4.6% off. Most of the measured lines were read in abstracts, reviews and tables, and no mode in a gap of the host's bands was among them.", "known_error": "In 95 defects in oxides, nitrides and other crystals with wide gaps, a cell of about twice this size changed local modes by 0.5% on average and 2.6% at most, but for one that relaxed otherwise. A 2×2×2 k-mesh changed those of about 120 defects by 0.2% on average and 3% at most. Harder PAW files at 950 eV changed 115 defects' modes by 0.5% on average and 7% at most. Moving every atom changed three defects' by at most 0.2%. A mode near a band's edge can count as local in one cell and not in another, and one can be missed if it's weakly localised, above all in a gap, or if it lies mostly on a displaced neighbour. Under 1,000 cm⁻¹ HSE06's values, which come from its forces, are now and then rough. ", "definitions": "A local mode here lies outside the perfect crystal's phonon bands (over 1% above their top, or in a gap and 2.5% clear of them), and has at least 30% of its kinetic energy on the light atoms and their neighbours. The defect's other atoms may have modes of their own, which are given apart, and only where they were calculated and lie over 2% above the bands. The point group is that of the atoms within about 3 Å of the defect, to 0.05 Å. Modes that it makes degenerate are given as one, at their mean, since the cell's shape and its k-points can split them, and can lower the point group too. Wavenumbers are harmonic unless they're called anharmonic, and are for each element's commonest isotope. Whether a mode shows in infrared absorption or Raman scattering isn't calculated. A light atom's force constants and own wavenumbers are with every other atom held, along its three principal axes, and aren't lines of a spectrum. Its quartiles are those of the wavenumbers among which its kinetic energy along that axis is shared once all atoms move. Inside the host's bands these are rough, since they rest mostly on the perfect crystal's force constants, and are no sharp lines. A small v is a vacancy.", "structure_in_r²SCAN": {"shape": "One Si lies on a 4-fold site of Al, with 4 N at 1.78 Å.", "point_group": "C3v", "atoms_Å": {"Si#1": "0.000 0.000 0.000", "N#2": "0.000 -1.684 -0.568", "N#3": "-1.458 0.844 -0.568", "N#4": "1.458 0.843 -0.568", "N#5": "0.000 0.000 1.782"}, "largest_force_left_eV/Å": 0.007}, "electrons_in_r²SCAN": {"net_spin_μB": 0, "least_gap_within_one_spin_at_the_k_point_eV": 5.93, "energies_of_other_net_spins_above_it_unrelaxed_eV": {"2 μB": 5.91}}, "top_of_the_host's_phonon_bands_in_r²SCAN": "898 cm⁻¹, from the force constants of a perfect cell of 160 sites. Those lack the long-range field of the longest longitudinal optical waves, which may lie higher, or in a gap. Without that field a gap among the optical bands can also close, and a mode in it then isn't listed.", "local_modes": "In r²SCAN none was found about Si#1, whose motion is shared among the host's own modes, or only weakly localised.", "light_atoms_in_r²SCAN": [{"atom": "Si#1", "neighbours_Å": {"N#2": 1.777, "N#3": 1.777, "N#4": 1.777, "N#5": 1.782}, "principal_axes": [{"axis": "0.08 -1.00 0.00", "force_constant_eV/Å²": 31.6, "own_wavenumber_cm⁻¹": 554, "quartiles_cm⁻¹": [360, 470, 720]}, {"axis": "-1.00 -0.08 0.00", "force_constant_eV/Å²": 31.6, "own_wavenumber_cm⁻¹": 554, "quartiles_cm⁻¹": [340, 500, 720]}, {"axis": "0.00 0.00 1.00", "force_constant_eV/Å²": 29.8, "own_wavenumber_cm⁻¹": 538, "quartiles_cm⁻¹": [290, 440, 710]}]}], "own_wavenumber_of_Si#1_along_its_stiffest_axis": {"by_method_cm⁻¹": {"r²SCAN": 554, "HSE06": 560, "PBEsol": 547, "RPBE": 547, "r²SCAN in the larger cell": 555}, "methods'_range_as_%_of_their_mean": 2.4}, "bonds_by_method_Å": {"mean from Si#1 to N#2, N#3, N#4 and N#5": {"r²SCAN": 1.779, "HSE06": 1.776, "PBEsol": 1.78, "RPBE": 1.781, "r²SCAN in the larger cell": 1.778}}, "host_crystal": {"primitive_cell_Å": ["3.1071 0.0000 0.0000", "-1.5536 2.6908 0.0000", "0.0000 0.0000 4.9789"], "supercell_matrices": {"72 sites": [[-3, -1, -1], [3, 1, -1], [0, -3, 1]]}}, "run_times": ["r²SCAN relaxation, force constants and local modes, in VASP, in the small cell (72 atoms): 502 s on 16 vCPUs (AMD EPYC).", "HSE06 relaxation and displacements, in VASP, in the small cell (72 atoms): 411 s on 16 vCPUs (Intel Xeon).", "PBEsol relaxation and displacements, in VASP, in the small cell (72 atoms): 81 s on 16 vCPUs (AMD EPYC).", "RPBE relaxation and displacements, in VASP, in the small cell (72 atoms): 179 s on 16 vCPUs (AMD EPYC).", "r²SCAN relaxation and displacements, in VASP, in the main cell (160 atoms): 2,258 s on 16 vCPUs (Intel Xeon).", "r²SCAN single point at another spin, in VASP, in the small cell (72 atoms): 80 s on 16 vCPUs (AMD EPYC)."]}